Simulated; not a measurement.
{"material": "F-43m ScNiSb(110) on Imma Zn₂SnO₄(010) [spinel (110)]", "family": "junctions of semiconductors and insulators", "design": {"substrate": "Zn2SnO4", "film": "ScNiSb", "fit": 1}, "method": "One abrupt interface between two stoichiometric slabs in vacuum, at 0 K, with the film strained to the substrate. Indices are on the axes of each space group's standard setting. Each crystal was relaxed beforehand in r²SCAN+rVV10 in VASP. The learned potential PET-MAD ranked its faces and endings, and with D3 chose the arrangement, and but for magnetic metals and some other magnets set the film's thinning and inner displacements and each slab's far face, which DFT holds as they are. r²SCAN+rVV10 in our DFT code (PAW, 480 eV, dipole correction) relaxed up to 6 Å on each side of the interface, and the same atoms of each slab alone, for up to three pairs of endings. The values are those of the pair with the highest work of separation less the cost of its two cuts, which is the potential's less what the bare slabs gain in DFT. Band edges are those of the unstrained bulk crystals in HSE06, plus any spin–orbit shift from r²SCAN in VASP, lined up by the atoms' potentials in each slab's middle, and followed to the interface along any field there.", "check_against_measurements": {"summary": "The valence offsets were compared with published measurements on 103 pairs, whatever face was measured, and the conduction offsets on 40, many of them derived from measured gaps. They were 0.91 and 0.93 eV off (root mean square). Half of the valence offsets were within 0.38 eV, but 19 missed by over 1 eV, and the worst by 3.9 eV. Sorted afterwards, those with a face that is said to be made neutral by a partly filled plane, or with a warning of a field, did no better than predicting no change, and those with a gap of over 6 eV were about 1.2 eV off. The work and the dipole are unchecked. About a fifth of the library was added after this comparison: most of its magnets, ordered alloys and semimetals, every crystal of over 24 atoms, and those with Pr, Nd or a noble gas.", "properties": {"valence offset": {"bar": "missed, with a mean error in a change of 0.92 eV, against a bar of 0.35 and 1.76 for predicting no change", "least_change_taken_as_resolved": "0.95 eV"}, "conduction offset": {"bar": "missed, with a mean error in a change of 0.70 eV, against a bar of 0.35 and 1.42 for predicting no change", "least_change_taken_as_resolved": "0.95 eV"}}}, "known_limit": "Our DFT code often warns that a k-mesh, which is shifted off Γ, lacks the crystal's symmetry. For 107 bulk crystals with that warning, the HSE06 gaps were within 0.1 eV of VASP's. Its effect on the slabs is untested.", "warnings": ["Zn₂SnO₄ is a small ordered cell, which stands for a crystal whose mixed atoms are usually disordered. Its gap and band edges may differ from a random one's by a few tenths of an eV.", "Nothing tests how far the two crystals would react in time, or whether this interface could be grown. Other faces, endings or oxygen contents can give very different values."], "caution": "Some of these results are doubtful; see the notes after them.", "substrate": {"formula": "Zn2SnO4", "space_group": "Imma", "lattice_lengths_A": [5.984, 6.236, 8.66], "face": "(010)", "cells_in_the_ending": 1, "outer_planes_before_relaxing": "Sn₂O₄, Zn₄O₄ at 1.7 Å", "on_the_relaxed_bare_face": "each element's outermost atom lies at a depth of 0.0 Å for O, 0.2 Å for Sn and 1.5 Å for Zn", "hse06_gap_eV": 2.82, "r2scan_rvv10_gap_without_spin_orbit_coupling_eV": 1.53, "spin_orbit_coupling_included": true, "bare_ionisation_energy_eV": 7.07, "bare_electron_affinity_eV": 4.26}, "film": {"formula": "ScNiSb", "space_group": "F-43m", "lattice_lengths_A": [6.066, 6.066, 6.066], "face": "(110)", "cells_in_the_ending": 1, "outer_planes_before_relaxing": "ScNiSb, ScNiSb at 2.1 Å", "on_the_relaxed_bare_face": "each element's outermost atom lies at a depth of 0.0 Å for Sb, 0.2 Å for Sc and 0.3 Å for Ni", "note": "The lattice lengths are the unstrained crystal's, and the bare levels the strained film's.", "hse06_gap_eV": 0.36, "r2scan_rvv10_gap_without_spin_orbit_coupling_eV": 0.35, "spin_orbit_coupling_included": true, "bare_ionisation_energy_eV": 4.04, "bare_electron_affinity_eV": 3.68}, "fit": "2 cells of ScNiSb(110) on 1 of Zn₂SnO₄(010), with [001] along [100], in 51.8 Å² and 178 atoms; the film is strained by +0.9% and −1.3% in the plane and +0.2% along its normal", "values": {"valence_offset_eV": 3.02, "conduction_offset_eV": 0.57, "work_of_separation_J_per_m2": 2.75, "shortest_distance_across_A": 1.99, "interface_dipole_eV": -0.01, "alignment": "a broken gap (type III), with the lower conduction edge in Zn₂SnO₄ and the higher valence edge in ScNiSb"}, "standard_errors": {"valence_offset_eV": 0.2, "conduction_offset_eV": 0.2, "interface_dipole_eV": 0.2}, "definitions": {"valence_offset_eV": "The film's valence edge less the substrate's.", "conduction_offset_eV": "The film's conduction edge less the substrate's.", "work_of_separation_J_per_m2": "The energy to part the interface into two relaxed slabs, with the film still strained.", "shortest_distance_across_A": "The shortest distance between an atom of the substrate and one of the film.", "interface_dipole_eV": "How far joining raises the film's levels against the substrate's, from where a common vacuum level puts them.", "standard_errors": "Rough allowances for tied endings, a field in a slab, charge in r²SCAN's bands or a semimetal's gap on the k-mesh. They aren't statistical, and leave out the method's own error."}, "search": ["the learned potential PET-MAD, with D3's dispersion, relaxed 32 placings of 2 pairs of endings, and has a work of separation of 2.79 J/m² for this one", "Zn₂SnO₄ ends, before relaxing and in one cell of its face, in Sn₂O₄, Zn₄O₄ at 1.7 Å", "ScNiSb ends, before relaxing and in one cell of its face, in ScNiSb, ScNiSb at 2.1 Å", "Zn₂SnO₄'s indices are on its ordered cell's axes, and its (010) is the (110) face of its parent spinel"], "other_endings": ["in the same DFT with Zn₂SnO₄ ending in Zn₄O₄, Sn₂O₄ at 1.6 Å, which ranks 1.34 J/m² behind: valence offset +2.49 eV, conduction offset +0.04 eV, dipole −0.60 eV and work of separation 1.41 J/m², with a bare ionisation energy of 7.14 eV for Zn₂SnO₄ and Sc–O nearest across (its joined cell's furthest atom, of Zn, moved 0.47 Å)"], "bonding": "shortest distance across 1.99 Å (Sc–O, the film's atom first); contacts within 1.17 times their covalent radii and 0.7 Å of both atoms' shortest: Sc–O 7.7 per nm² at 1.99–2.11 Å, Sb–O 3.9 per nm² at 2.16–2.20 Å, Ni–Sn 3.9 per nm² at 2.40–2.48 Å", "structure": {"cell_A": [[5.984, 0.0, 0.0], [0.0, 8.66, 0.0], [0.0, 0.0, 60.48]], "symbols": "Zn Zn Zn Zn O O O O O O Sn Sn O O Zn Zn Zn Zn O O O O O O Sn Sn O O Zn Zn Zn Zn O O O O O O Sn Sn O O Zn Zn Zn Zn O O O O O O Sn Sn O O Zn Zn Zn Zn O O O O O O Sn Sn O O Zn Zn Zn Zn O O O O O O Sn Sn O O Zn Zn Zn Zn O O O O O O Sn Sn O O Zn Zn Zn Zn O O O O O O Sn Sn O O Sc Ni Sb Sc Ni Sb Sc Ni Sb Sc Ni Sb Sc Ni Sb Sc Ni Sb Sc Ni Sb Sc Ni Sb Sc Ni Sb Sc Ni Sb Sc Ni Sb Sc Ni Sb Sc Ni Sb Sc Ni Sb Sc Ni Sb Sc Ni Sb Sc Ni Sb Sc Ni Sb Sc Ni Sb Sc Ni Sb Sc Ni Sb Sc Ni Sb", "substrate_atoms": 112, "positions_from_the_learned_potential_A": [[1.5, 6.5, 6.93], [4.49, 6.49, 6.92], [0.0, 3.57, 7.12], [2.99, 0.75, 7.12], [1.45, 8.42, 6.69], [1.54, 4.57, 6.69], [4.53, 8.42, 6.69], [4.45, 4.57, 6.69], [2.99, 6.36, 8.24], [0.0, 6.63, 8.24], [2.99, 4.29, 8.08], [0.0, 0.03, 8.08], [2.99, 2.26, 8.27], [5.98, 2.07, 8.27], [4.49, 2.16, 9.78], [1.5, 2.16, 9.78], [2.99, 7.51, 9.81], [0.0, 5.48, 9.81], [4.38, 4.27, 9.73], [4.59, 0.06, 9.73], [1.6, 4.27, 9.73], [1.39, 0.06, 9.73], [5.98, 2.04, 11.21], [2.99, 2.29, 11.21], [0.0, 0.0, 11.29], [2.99, 4.33, 11.29], [0.0, 6.62, 11.39], [2.99, 6.37, 11.39], [1.5, 6.49, 12.84], [4.49, 6.49, 12.84], [0.0, 3.11, 12.84], [2.99, 1.22, 12.84], [1.4, 8.65, 12.84], [1.59, 4.34, 12.84], [4.59, 8.65, 12.84], [4.39, 4.34, 12.84], [2.99, 6.37, 14.3], [5.98, 6.62, 14.3], [2.99, 4.33, 14.4], [5.98, 0.0, 14.4], [2.99, 2.29, 14.51], [5.98, 2.04, 14.51], [4.49, 2.16, 15.96], [1.5, 2.16, 15.96], [2.99, 7.44, 15.96], [0.0, 5.55, 15.96], [4.39, 4.32, 15.96], [4.59, 0.01, 15.96], [1.59, 4.32, 15.96], [1.4, 0.01, 15.96], [0.0, 2.04, 17.42], [2.99, 2.29, 17.42], [0.0, 0.0, 17.52], [2.99, 4.33, 17.52], [5.98, 6.62, 17.63], [2.99, 6.37, 17.63], [1.5, 6.49, 19.08], [4.49, 6.49, 19.08], [5.98, 3.11, 19.08], [2.99, 1.22, 19.08], [1.4, 8.65, 19.08], [1.59, 4.34, 19.08], [4.59, 8.65, 19.08], [4.39, 4.34, 19.08], [2.99, 6.37, 20.53], [5.98, 6.62, 20.53], [2.99, 4.33, 20.64], [0.0, 0.0, 20.64], [2.99, 2.29, 20.75], [0.0, 2.04, 20.75], [4.49, 2.16, 22.2], [1.5, 2.16, 22.2], [2.99, 7.44, 22.2], [0.0, 5.55, 22.2], [4.39, 4.32, 22.2], [4.59, 0.01, 22.2], [1.59, 4.32, 22.2], [1.4, 0.01, 22.2], [0.0, 2.04, 23.65], [2.99, 2.29, 23.65], [0.0, 0.0, 23.76], [2.99, 4.33, 23.76], [0.0, 6.62, 23.86], [2.99, 6.37, 23.86], [1.51, 6.5, 25.27], [4.49, 6.5, 25.25], [5.98, 3.08, 25.3], [2.99, 1.2, 25.25], [1.39, 8.65, 25.35], [1.58, 4.33, 25.33], [4.58, 8.65, 25.36], [4.41, 4.34, 25.34], [3.01, 6.37, 26.73], [0.0, 6.6, 26.76], [3.0, 4.33, 26.85], [5.98, 8.64, 26.91], [3.05, 2.29, 26.9], [5.95, 2.06, 27.07], [4.42, 2.06, 28.46], [1.57, 2.1, 28.22], [3.13, 7.55, 28.28], [5.86, 5.28, 28.1], [4.28, 4.27, 28.54], [4.77, 0.0, 28.59], [1.5, 4.26, 28.37], [1.48, 0.04, 28.34], [5.32, 1.7, 30.76], [2.85, 2.22, 29.72], [0.44, 8.55, 30.2], [2.72, 4.43, 30.04], [5.38, 6.8, 30.8], [2.78, 6.5, 29.84], [3.31, 6.48, 53.58], [1.75, 8.64, 53.5], [0.32, 6.47, 53.79], [0.35, 8.64, 51.54], [4.83, 6.47, 51.49], [3.35, 8.64, 51.5], [3.34, 6.48, 49.37], [1.85, 8.64, 49.37], [0.36, 6.48, 49.37], [0.35, 8.64, 47.24], [4.84, 6.48, 47.24], [3.35, 8.64, 47.24], [3.34, 6.48, 45.09], [1.85, 8.64, 45.09], [0.36, 6.48, 45.09], [0.35, 8.64, 42.94], [4.84, 6.48, 42.94], [3.35, 8.64, 42.94], [3.34, 6.48, 40.8], [1.85, 8.64, 40.8], [0.36, 6.48, 40.79], [0.35, 8.64, 38.65], [4.84, 6.48, 38.65], [3.35, 8.64, 38.65], [3.34, 6.48, 36.48], [1.86, 8.64, 36.51], [0.35, 6.48, 36.54], [0.3, 8.65, 34.48], [4.84, 6.48, 34.36], [3.35, 8.65, 34.28], [3.51, 6.76, 31.66], [1.8, 8.66, 32.29], [0.6, 6.41, 32.54], [3.31, 2.15, 53.58], [1.75, 4.31, 53.5], [0.32, 2.14, 53.79], [0.35, 4.31, 51.54], [4.83, 2.14, 51.49], [3.35, 4.31, 51.5], [3.34, 2.15, 49.37], [1.85, 4.31, 49.37], [0.36, 2.15, 49.37], [0.35, 4.31, 47.24], [4.84, 2.15, 47.24], [3.35, 4.31, 47.24], [3.34, 2.15, 45.09], [1.85, 4.31, 45.09], [0.36, 2.15, 45.09], [0.35, 4.31, 42.94], [4.84, 2.15, 42.94], [3.35, 4.31, 42.94], [3.34, 2.15, 40.8], [1.85, 4.31, 40.8], [0.36, 2.15, 40.79], [0.35, 4.31, 38.65], [4.84, 2.15, 38.65], [3.35, 4.31, 38.65], [3.35, 2.15, 36.48], [1.86, 4.31, 36.53], [0.35, 2.14, 36.54], [0.3, 4.3, 34.5], [4.84, 2.14, 34.36], [3.35, 4.31, 34.33], [3.45, 1.92, 31.61], [1.88, 4.3, 32.32], [0.56, 2.2, 32.49]], "relaxed_positions_A": [[1.5, 6.5, 6.93], [4.49, 6.49, 6.92], [0.0, 3.57, 7.12], [2.99, 0.75, 7.12], [1.45, 8.42, 6.69], [1.54, 4.57, 6.69], [4.53, 8.42, 6.69], [4.45, 4.57, 6.69], [2.99, 6.36, 8.24], [0.0, 6.63, 8.24], [2.99, 4.29, 8.08], [0.0, 0.03, 8.08], [2.99, 2.26, 8.27], [5.98, 2.07, 8.27], [4.49, 2.16, 9.78], [1.5, 2.16, 9.78], [2.99, 7.51, 9.81], [0.0, 5.48, 9.81], [4.38, 4.27, 9.73], [4.59, 0.06, 9.73], [1.6, 4.27, 9.73], [1.39, 0.06, 9.73], [5.98, 2.04, 11.21], [2.99, 2.29, 11.21], [0.0, 0.0, 11.29], [2.99, 4.33, 11.29], [0.0, 6.62, 11.39], [2.99, 6.37, 11.39], [1.5, 6.49, 12.84], [4.49, 6.49, 12.84], [0.0, 3.11, 12.84], [2.99, 1.22, 12.84], [1.4, 8.65, 12.84], [1.59, 4.34, 12.84], [4.59, 8.65, 12.84], [4.39, 4.34, 12.84], [2.99, 6.37, 14.3], [5.98, 6.62, 14.3], [2.99, 4.33, 14.4], [5.98, 0.0, 14.4], [2.99, 2.29, 14.51], [5.98, 2.04, 14.51], [4.49, 2.16, 15.96], [1.5, 2.16, 15.96], [2.99, 7.44, 15.96], [0.0, 5.55, 15.96], [4.39, 4.32, 15.96], [4.59, 0.01, 15.96], [1.59, 4.32, 15.96], [1.4, 0.01, 15.96], [0.0, 2.04, 17.42], [2.99, 2.29, 17.42], [0.0, 0.0, 17.52], [2.99, 4.33, 17.52], [5.98, 6.62, 17.63], [2.99, 6.37, 17.63], [1.5, 6.49, 19.08], [4.49, 6.49, 19.08], [5.98, 3.11, 19.08], [2.99, 1.22, 19.08], [1.4, 8.65, 19.08], [1.59, 4.34, 19.08], [4.59, 8.65, 19.08], [4.39, 4.34, 19.08], [2.99, 6.37, 20.53], [5.98, 6.62, 20.53], [2.99, 4.33, 20.64], [0.0, 0.0, 20.64], [2.99, 2.29, 20.75], [0.0, 2.04, 20.75], [4.49, 2.16, 22.2], [1.5, 2.16, 22.2], [2.99, 7.44, 22.2], [0.0, 5.55, 22.2], [4.39, 4.32, 22.2], [4.59, 0.01, 22.2], [1.59, 4.32, 22.2], [1.4, 0.01, 22.2], [0.0, 2.04, 23.65], [2.99, 2.29, 23.65], [0.0, 0.0, 23.76], [2.99, 4.33, 23.76], [0.0, 6.62, 23.86], [2.99, 6.37, 23.86], [1.5, 6.5, 25.31], [4.49, 6.49, 25.28], [5.98, 3.1, 25.32], [2.99, 1.19, 25.27], [1.38, 8.65, 25.32], [1.6, 4.33, 25.32], [4.59, 8.65, 25.33], [4.41, 4.34, 25.32], [3.02, 6.36, 26.72], [-0.01, 6.6, 26.77], [3.0, 4.33, 26.88], [5.97, 8.65, 26.91], [3.06, 2.29, 26.89], [5.96, 2.06, 27.06], [4.45, 2.08, 28.52], [1.59, 2.09, 28.22], [3.13, 7.56, 28.29], [5.86, 5.33, 28.19], [4.28, 4.28, 28.53], [4.76, 0.01, 28.54], [1.5, 4.28, 28.36], [1.48, 0.04, 28.31], [5.32, 1.7, 30.68], [2.85, 2.23, 29.71], [0.45, 8.55, 30.21], [2.69, 4.42, 30.07], [5.38, 6.8, 30.73], [2.78, 6.49, 29.82], [3.31, 6.48, 53.57], [1.75, 8.64, 53.49], [0.32, 6.47, 53.78], [0.35, 8.64, 51.53], [4.83, 6.48, 51.48], [3.36, 8.64, 51.5], [3.35, 6.48, 49.36], [1.85, 8.64, 49.36], [0.36, 6.48, 49.36], [0.35, 8.64, 47.23], [4.84, 6.48, 47.23], [3.35, 8.64, 47.23], [3.34, 6.48, 45.09], [1.85, 8.64, 45.09], [0.36, 6.48, 45.08], [0.35, 8.64, 42.94], [4.84, 6.48, 42.94], [3.35, 8.64, 42.94], [3.34, 6.48, 40.79], [1.85, 8.64, 40.79], [0.36, 6.48, 40.79], [0.35, 8.64, 38.64], [4.84, 6.48, 38.64], [3.35, 8.64, 38.64], [3.34, 6.47, 36.47], [1.86, 8.64, 36.5], [0.36, 6.48, 36.52], [0.31, 8.65, 34.43], [4.85, 6.48, 34.34], [3.37, 8.65, 34.28], [3.5, 6.76, 31.66], [1.8, 8.66, 32.29], [0.58, 6.41, 32.5], [3.31, 2.15, 53.57], [1.75, 4.31, 53.49], [0.32, 2.14, 53.78], [0.35, 4.31, 51.53], [4.83, 2.15, 51.48], [3.36, 4.31, 51.5], [3.35, 2.15, 49.36], [1.85, 4.31, 49.36], [0.36, 2.15, 49.36], [0.35, 4.31, 47.23], [4.84, 2.15, 47.23], [3.35, 4.31, 47.23], [3.34, 2.15, 45.09], [1.85, 4.31, 45.09], [0.36, 2.15, 45.08], [0.35, 4.31, 42.94], [4.84, 2.15, 42.94], [3.35, 4.31, 42.94], [3.34, 2.15, 40.79], [1.85, 4.31, 40.79], [0.36, 2.15, 40.79], [0.35, 4.31, 38.64], [4.84, 2.15, 38.64], [3.35, 4.31, 38.64], [3.35, 2.15, 36.47], [1.85, 4.31, 36.52], [0.36, 2.14, 36.52], [0.29, 4.3, 34.45], [4.85, 2.14, 34.33], [3.35, 4.31, 34.32], [3.45, 1.91, 31.63], [1.86, 4.3, 32.32], [0.54, 2.2, 32.45]], "largest_force_eV_per_A": 0.018}, "notes_on_the_results": {"warnings": ["The slab of Zn₂SnO₄ carries a field, by which its levels are put 0.15 eV lower at the interface than in its middle. The values are less sure for that.", "In r²SCAN's narrower gaps the two crystals' bands overlap, so charge that passes between them may make the offsets too small.", "The crystals have begun to react or mix, and the values include that. These atoms have lost at least half of their shortest bonds to their own crystal, and are bonded to the other: 1 O of Zn₂SnO₄ (from Zn to Sc)."]}, "run_times": ["structure search with the learned potential PET-MAD and D3 (178 atoms): 439 s on 16 vCPUs (Intel Xeon).", "r²SCAN+rVV10 potentials and edges of a bulk crystal in our DFT code, 2 runs (3 to 14 atoms): 5 to 10 s each on 16 vCPUs (AMD EPYC).", "HSE06 band edges of a bulk crystal in our DFT code, 2 runs (3 to 14 atoms): 15 to 17 s each on 16 vCPUs (AMD EPYC).", "r²SCAN+rVV10 relaxation of a slab in our DFT code, 5 runs (66 to 178 atoms): 106 to 1,100 s each on 16 vCPUs (AMD EPYC).", "r²SCAN+rVV10 single point of a slab in our DFT code, 5 runs (66 to 178 atoms): 104 to 585 s each on 16 vCPUs (AMD EPYC, Intel Xeon)."]}